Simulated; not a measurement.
{"property": "nucleation of a metal on a surface: a small cluster, flat against heaped", "metal": "Ni", "atoms": 4, "substrate": "a free monolayer of MoS₂, with one top S in 16 missing", "series": ["Ni clusters on a free monolayer of MoS₂, with one top S in 16 missing, by the number of atoms", "Clusters of 4 atoms on a free monolayer of MoS₂, with one top S in 16 missing, by the metal", "Clusters of 4 Ni atoms, by the substrate"], "slab": "The sheet has the bulk crystal's lattice, and one atom is held so that it can't drift. Its cell has 47 atoms.", "method": "Plane-wave PAW DFT, with a dipole correction, a 2×2 k-mesh and 0.03 eV of Gaussian smearing, from which the energies are extrapolated to none. r²SCAN+rVV10 (cutoff 510 eV) chose the structures. PBEsol (420 eV) and rev-vdW-DF2 (420 eV) relaxed those again wherever they give a value, with no wider search. All are on r²SCAN+rVV10's lattice. HSE06+D3(BJ) (420 eV) gives single points on r²SCAN+rVV10's structures. In the DFT code each final energy had a search for lower electronic states with collinear spins, which doesn't try every magnetic order. There is no spin–orbit, zero-point or thermal term, and no vibrations were calculated. The free atom is in each method's lowest state, which needn't be the real atom's.", "search": "The learned potentials PET-MAD-S v1.6.0 and PET-OMat-S v1.0.0 (with D3) and a third one relaxed 490 random, grown and altered starts, and any that split or came within 4.3 Å of its periodic image was dropped. r²SCAN+rVV10 at 450 eV on a 1×1 k-mesh shifted off Γ began to relax 18 of their low structures, and went on with 4, of which 2 had the full settings. A potential also chose some of the relaxations' steps, but every structure here ends on DFT's own forces (at most 0.06 eV/Å, or 0.08 in the other relaxed methods).", "definitions": "A cluster is heaped if an atom sits on top of others, or stands over 1.2 Å above one and clearly further from the slab, so an upright one counts. Any other is called flat, and can be tilted, puckered or even three-dimensional. Either may be a saddle. One under which a bond of the slab has parted counts apart, as reacted. Reactions, alloying and defects weren't searched for. But for their difference, the energies are of the lower of flat and heaped, and a positive binding is a gain.", "known_errors": "This method missed our own marks against measurements. In r²SCAN+rVV10, dimers' binding on metals had a median error of 47% (0.09 eV; always guessing the measured median gives 34%), too strong in 6 of 14, with the right sign in 10 of 11 changes over 0.1 eV. Lone atoms' binding, nearly all on metals, had a median error of 26% (0.53 eV; always guessing the measured median gives 15%), too strong in 21 of 26, with the right sign in 48 of 62 changes over 0.1 eV. Whether the flat cluster of six is the lower gave the observed wetting in 50 of 59 pairs, and wrongly said 'wets' in 9 and 'does not wet' in 0, while guessing that metals alone are wetted gets 50. No nitride, silica or passivated face was among these. A search of twice the effort from another seed, on 25 random pairs of this sort, ended over 0.1 eV lower for 8 of 129 structures and as much higher for 1 (by at most 1.2 eV, or 11% of that one's binding against free atoms). It found 6 forms that the first hadn't, and missed 3. With a denser mesh (and a metal one layer thicker) or a wider sheet, the binding per atom of 12 clusters of four against free atoms moved by at most 0.09 eV (2%). Heaped less flat moved by at most 0.11 eV (10% of its mean size), but for one case whose new search missed the lowest heap, by 2.0 eV.", "doubts": ["The lone adatom sits in the cell's one vacancy, so a binding against lone adatoms or smaller clusters sets one cluster on one vacancy against parts that each have their own. It's far weaker than the binding of an atom that arrives over the perfect sheet, and a negative value doesn't mean that the atoms repel.", "Some of these results are doubtful; see the notes after them."], "energies_eV": {"heaped less flat, for the whole cluster (positive if flat is lower)": {"r²SCAN+rVV10": -0.11, "PBEsol": 0.74, "rev-vdW-DF2": 0.13, "HSE06+D3(BJ)": -0.92}, "binding per atom, against lone adatoms": {"r²SCAN+rVV10": -0.5, "PBEsol": -0.36, "rev-vdW-DF2": -0.57, "HSE06+D3(BJ)": -0.72}, "binding of the last atom, against a lone adatom": {"r²SCAN+rVV10": -0.87, "PBEsol": -0.78, "rev-vdW-DF2": -1.04}, "energy per atom over the bulk metal": {"r²SCAN+rVV10": 1.15, "PBEsol": 0.95, "rev-vdW-DF2": 1.04}, "binding per atom, against free atoms": {"r²SCAN+rVV10": 3.7, "PBEsol": 4.51, "rev-vdW-DF2": 3.83, "HSE06+D3(BJ)": 3.03}, "binding against two clusters, of 2 and 2 atoms": {"r²SCAN+rVV10": 0.14, "PBEsol": 0.13, "rev-vdW-DF2": -0.06, "HSE06+D3(BJ)": 0.47}}, "agreement_on_the_sign": {"heaped less flat, for the whole cluster (positive if flat is lower)": "the methods disagree", "binding per atom, against lone adatoms": "all 4 methods agree"}, "structures_in_r²SCAN+rVV10": {"surface_cell_ang": [[12.69, 0.0], [-6.35, 10.99]], "flat": {"shape": "planar", "raised_atoms": 0, "distances_between_neighbours_ang": [2.4, 2.41, 2.41, 2.57, 2.57], "each_atom's_nearest_in_the_slab_ang": ["S 2.11, S 2.22", "S 2.25, S 2.25, Mo 2.56, Mo 2.56", "S 2.11, S 2.22", "S 2.08, S 2.08, S 2.24"], "heights_over_the_clean_slab's_highest_atom_but_H_ang": [0.3, 0.31, 0.3, 0.32], "largest_move_of_a_slab_atom_but_H_ang": 0.74, "bader_charge_e": 0.39, "atoms'_Hirshfeld_moments_muB": [0.0, 0.0, 0.0, 0.0], "moment_of_the_cell_muB": 0.0, "highest_filled_and_lowest_empty_level_on_the_mesh_from_the_vacuum_eV": [-4.96, -4.61], "binding_within_the_cluster_lifted_off_and_frozen_eV": 6.71, "binding_of_that_frozen_cluster_to_the_slab_eV": 7.99, "distance_to_its_periodic_image_ang": 9.2, "atoms_from_its_middle_ang": ["Ni 0.64 1.01 -0.01", "Ni 1.85 -1.07 0.00", "Ni -0.56 -1.06 -0.01", "Ni -1.93 1.11 0.01"], "nearest_slab_atoms_ang": ["S -0.61 2.71 0.11", "S -2.66 -0.83 0.11", "S 2.49 2.21 -0.31", "S -0.67 -3.26 -0.31", "S -3.86 2.23 -0.21", "S 4.00 -0.50 -0.32", "S 2.43 -3.21 -0.32", "Mo -0.59 0.34 -2.01", "Mo 0.88 -2.38 -1.97", "Mo 2.50 0.42 -1.97", "Mo -3.90 0.35 -1.77", "Mo -2.26 3.20 -1.77", "Mo -2.31 -2.38 -1.83", "Mo 0.91 3.19 -1.83", "Mo 4.03 -2.33 -1.90"]}, "heaped": {"shape": "three-dimensional", "raised_atoms": 1, "distances_between_neighbours_ang": [2.3, 2.3, 2.32, 2.32, 2.32, 2.34], "each_atom's_nearest_in_the_slab_ang": ["S 4.14", "S 2.23, S 2.23", "S 2.23, S 2.24", "S 2.23, S 2.23"], "heights_over_the_clean_slab's_highest_atom_but_H_ang": [2.74, 0.87, 0.87, 0.86], "largest_move_of_a_slab_atom_but_H_ang": 0.06, "bader_charge_e": 0.6, "atoms'_Hirshfeld_moments_muB": [1.0, 0.5, 0.5, 0.4], "moment_of_the_cell_muB": 2.0, "highest_filled_and_lowest_empty_level_on_the_mesh_from_the_vacuum_eV": [-4.68, -4.1], "binding_within_the_cluster_lifted_off_and_frozen_eV": 7.45, "binding_of_that_frozen_cluster_to_the_slab_eV": 7.36, "distance_to_its_periodic_image_ang": 10.4, "atoms_from_its_middle_ang": ["Ni 0.01 0.00 1.41", "Ni 1.16 0.68 -0.46", "Ni -0.01 -1.35 -0.46", "Ni -1.16 0.67 -0.48"], "nearest_slab_atoms_ang": ["S -1.56 -2.67 -1.37", "S -3.09 -0.01 -1.37", "S 1.53 2.69 -1.36", "S -1.54 2.68 -1.37", "S 3.09 -0.01 -1.36", "S 1.55 -2.67 -1.36", "Mo 1.56 0.90 -3.00", "Mo 0.00 -1.80 -3.00", "Mo -1.58 0.91 -3.02"]}}, "states_in_HSE06+D3(BJ)": {"flat": {"moment_of_the_cell_muB": 0.0, "highest_filled_and_lowest_empty_level_on_the_mesh_from_the_vacuum_eV": [-5.2, -4.45]}, "heaped": {"moment_of_the_cell_muB": 2.0, "highest_filled_and_lowest_empty_level_on_the_mesh_from_the_vacuum_eV": [-4.98, -3.66]}, "clean slab": {"band_edges_from_the_vacuum_on_a_3x3_mesh_through_Gamma_eV": [-6.25, -4.62]}, "D3's_part_of_heaped_less_flat_which_can_jump_with_coordination_eV": 0.29}, "lone_adatom": {"binding_against_the_free_atom_eV": {"r²SCAN+rVV10": 4.2, "PBEsol": 4.87, "rev-vdW-DF2": 4.41, "HSE06+D3(BJ)": 3.75}, "in_r²SCAN+rVV10": {"each_atom's_nearest_in_the_slab_ang": ["Mo 2.48, Mo 2.48, Mo 2.48"], "heights_over_the_clean_slab's_highest_atom_but_H_ang": [0.05], "largest_move_of_a_slab_atom_but_H_ang": 0.07, "bader_charge_e": 0.01, "atoms'_Hirshfeld_moments_muB": [0.0], "moment_of_the_cell_muB": 0.0, "highest_filled_and_lowest_empty_level_on_the_mesh_from_the_vacuum_eV": [-5.84, -4.51]}}, "free_atom's_unpaired_electrons": {"r²SCAN+rVV10": 2.0, "PBEsol": 2.0, "rev-vdW-DF2": 2.0, "HSE06+D3(BJ)": 2.0}, "bulk_metal_cohesive_energy_eV": {"r²SCAN+rVV10": 4.85, "PBEsol": 5.46, "rev-vdW-DF2": 4.88}, "clean_slab_in_r²SCAN+rVV10": {"band_edges_from_the_vacuum_on_a_3x3_mesh_through_Gamma_eV": [-6.02, -4.85]}, "other_runs": "Those of the lone adatom, the clean slab and the other references are in this pair's record of two atoms, and each smaller cluster's in its own.", "notes_on_the_results": {"doubts": ["The program questioned the state or energy of the free atom in rev-vdW-DF2 (unfinished_search)."]}, "run_times": ["relaxations with a learned potential, and not DFT, 5 runs (51 atoms): 1 to 17 s each on one shared H100.", "search for a cluster's structures on the learned potential PET-MAD-S v1.6.0 (51 atoms): 306 s on 8 vCPUs (Intel Xeon).", "search for a cluster's structures on the learned potential PET-OMat-S v1.0.0 (51 atoms): 251 s on 8 vCPUs (AMD EPYC).", "r²SCAN+rVV10 points of a first look at a cluster, in the DFT code, 13 runs (51 atoms): 85 to 307 s each on 8 vCPUs (AMD EPYC, AMD EPYC 9755, Intel Xeon).", "r²SCAN+rVV10 points of a first look at a cluster (first steps chosen on PET-MAD-S v1.6.0, corrected to them), in the DFT code, 3 runs (51 atoms): 110 to 121 s each on 8 vCPUs (AMD EPYC, AMD EPYC 9755).", "r²SCAN+rVV10 points of a first look at a cluster (first steps chosen on PET-OMat-S v1.0.0, corrected to them), in the DFT code, 2 runs (51 atoms): 135 to 207 s each on 8 vCPUs (AMD EPYC, AMD EPYC 9755).", "r²SCAN+rVV10 points that relax a cluster (first steps chosen on PET-OMat-S v1.0.0, corrected to them), in the DFT code (51 atoms): 23 s on 8 vCPUs (AMD EPYC 9755).", "r²SCAN+rVV10 points that relax a cluster, in the DFT code, 2 runs (51 atoms): 147 to 195 s each on 8 vCPUs (AMD EPYC, AMD EPYC 9755).", "r²SCAN+rVV10 points that relax a cluster (first steps chosen on PET-MAD-S v1.6.0, corrected to them), in the DFT code (51 atoms): 187 s on 8 vCPUs (AMD EPYC 9755).", "r²SCAN+rVV10 points that relax a cluster, with the search for lower states (first steps chosen on PET-OMat-S v1.0.0, corrected to them), in the DFT code (51 atoms): 908 s on 16 vCPUs (Intel Xeon).", "r²SCAN+rVV10 points that relax a cluster, with the search for lower states, in the DFT code (51 atoms): 923 s on 16 vCPUs (Intel Xeon 6975P-C).", "PBEsol points that relax a cluster, with the search for lower states (first steps chosen on PET-OMat-S v1.0.0, corrected to them), in the DFT code (51 atoms): 87 s on 16 vCPUs (AMD EPYC).", "rev-vdW-DF2 points that relax a cluster, with the search for lower states (first steps chosen on PET-OMat-S v1.0.0, corrected to them), in the DFT code (51 atoms): 123 s on 16 vCPUs (AMD EPYC).", "HSE06+D3(BJ) single point of a cluster on its slab, with the search for lower states, in the DFT code, 2 runs (51 atoms): 119 to 141 s each on one H100.", "r²SCAN+rVV10 single points of a cluster lifted off its slab, with the search for lower states, in the DFT code, 2 runs (4 atoms): 471 to 1,013 s each on 8 vCPUs (AMD EPYC, Intel Xeon).", "PBEsol points that relax a cluster, with the search for lower states, in the DFT code (51 atoms): 453 s on 16 vCPUs (Intel Xeon).", "rev-vdW-DF2 points that relax a cluster, with the search for lower states, in the DFT code (51 atoms): 381 s on 16 vCPUs (AMD EPYC)."]}